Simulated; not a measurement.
{"material": "amorphous Ge₂₃Sb₁₁Te₆₆", "family": "chalcogenide glasses", "design": {"Ge": 23, "As": 0, "Sb": 11, "Si": 0, "Ga": 0, "chalcogens": {"Te": 100}}, "nominal_atomic_percent": {"Ge": 23, "Sb": 11, "Te": 66.0}, "method": "One small cell of this glass, which a learned potential quenched from the melt. r²SCAN-D3 in the DFT code relaxed the atoms without spin, in a cell whose volume the potential had set, and HSE06 was run on the result. A gap lies between a cell's highest filled and lowest empty levels at Γ. The gap without tail states leaves about four orbitals per hundred atoms out of each band. The formation energy is from the elements' crystals, with no correction. The quench is many orders of magnitude faster than any real melt's, and the glass has no hydrogen or pores, so a deposited film may be denser or lighter. This composition may crystallise or unmix when it is really melted. In tests r²SCAN-D3 lowered the potential's resting cells by 20 to 75 meV/atom, so the potential's structures are approximate.", "check_against_measurements": "None of these values has been checked against measurements.", "atoms_in_the_cell": {"Ge": 18, "Sb": 8, "Te": 51}, "shows_crystalline_order": false, "formation_energy_ev_per_atom": 0.04, "r2scan_gap_ev": 0.527, "r2scan_gap_without_tail_states_ev": 0.934, "hse06_gap_ev": 0.758, "hse06_gap_without_tail_states_ev": 1.221, "relaxation": {"converged": true, "steps": 28, "energy_change_ev": -2.694, "largest_force_left_ev_per_angstrom": 0.05}, "structure_from_the_learned_potential": {"cubic_cell_side_angstrom": 13.803, "positions_angstrom": {"Ge": [[6.095, 1.793, 9.479], [6.615, 5.149, 11.17], [6.678, 11.863, 9.153], [4.36, 9.057, 7.372], [12.662, 0.038, 12.446], [11.949, 8.69, 2.474], [10.429, 9.616, 6.958], [10.638, 11.781, 10.209], [0.693, 8.412, 8.285], [5.023, 10.096, 1.722], [5.786, 12.273, 12.532], [12.915, 9.418, 6.584], [7.141, 7.18, 0.106], [10.794, 5.794, 5.433], [12.776, 13.392, 7.206], [6.586, 0.03, 2.117], [8.124, 3.142, 3.393], [13.212, 4.488, 7.991]], "Sb": [[6.811, 4.646, 6.899], [0.8, 3.071, 4.986], [2.491, 12.865, 0.786], [1.217, 2.712, 0.889], [8.653, 0.578, 12.021], [2.608, 6.527, 2.482], [11.259, 3.375, 0.049], [3.242, 4.77, 9.228]], "Te": [[4.75, 0.835, 0.425], [3.949, 4.837, 4.571], [11.033, 2.049, 11.324], [8.92, 7.495, 6.26], [0.719, 2.682, 9.571], [10.008, 9.368, 9.521], [4.74, 3.185, 11.379], [3.604, 4.873, 0.341], [8.097, 1.701, 5.6], [13.033, 7.531, 4.636], [5.955, 7.728, 2.397], [7.05, 10.203, 11.127], [3.663, 10.603, 13.176], [0.164, 4.892, 2.603], [9.681, 9.705, 3.243], [2.345, 6.284, 11.916], [4.581, 13.227, 9.917], [7.825, 4.687, 13.543], [0.246, 11.566, 5.692], [4.62, 2.784, 7.376], [2.203, 1.28, 3.397], [8.296, 3.969, 9.241], [1.404, 1.051, 7.426], [1.558, 6.187, 7.054], [7.252, 11.448, 1.216], [3.782, 11.191, 3.771], [5.381, 6.73, 8.405], [8.759, 1.369, 1.545], [3.017, 8.841, 5.083], [1.214, 8.481, 0.454], [13.665, 4.341, 12.574], [11.562, 5.845, 9.575], [11.454, 7.131, 0.395], [10.963, 3.153, 6.918], [1.683, 0.526, 12.279], [5.245, 7.577, 12.082], [5.675, 3.823, 2.66], [10.281, 12.144, 12.814], [9.836, 12.185, 6.28], [13.135, 12.145, 9.633], [6.421, 10.597, 6.904], [13.68, 10.522, 1.773], [12.531, 1.075, 1.252], [9.294, 8.533, 13.191], [12.027, 1.813, 4.695], [8.846, 13.511, 9.142], [10.789, 12.189, 3.615], [2.649, 9.952, 9.119], [13.363, 7.682, 10.531], [5.959, 0.149, 4.64], [9.763, 5.125, 3.035]]}}, "structure_relaxed_by_dft": {"cubic_cell_side_angstrom": 13.803, "positions_angstrom": {"Ge": [[5.796, 1.542, 9.272], [6.715, 4.964, 11.162], [6.551, 11.765, 8.955], [4.539, 8.642, 7.448], [12.766, 13.63, 12.26], [11.995, 9.1, 2.399], [10.809, 9.575, 6.936], [10.376, 11.953, 10.074], [0.677, 8.282, 8.204], [5.079, 10.072, 1.555], [5.759, 12.438, 12.281], [13.226, 9.548, 6.376], [7.318, 7.162, 0.007], [11.017, 5.672, 5.105], [12.711, 13.56, 7.283], [6.409, 13.71, 2.073], [7.727, 2.99, 3.528], [13.075, 4.524, 8.411]], "Sb": [[6.941, 4.585, 7.103], [0.787, 2.896, 5.193], [2.338, 12.68, 1.07], [1.339, 2.66, 0.934], [7.929, 0.445, 11.969], [2.92, 6.394, 2.319], [11.53, 3.507, 13.283], [3.227, 4.675, 9.46]], "Te": [[4.457, 0.688, 0.495], [4.16, 5.524, 4.742], [11.457, 1.901, 10.997], [9.384, 7.619, 5.957], [0.813, 2.862, 9.992], [9.838, 9.499, 9.352], [4.717, 2.989, 11.306], [4.216, 4.349, 0.916], [7.965, 1.538, 5.687], [13.385, 7.902, 4.274], [6.145, 7.795, 2.307], [6.96, 10.316, 11.049], [3.46, 10.539, 13.184], [0.425, 4.976, 2.481], [9.693, 10.298, 2.661], [2.977, 6.239, 12.623], [4.381, 13.073, 9.658], [7.945, 4.63, 13.528], [0.567, 11.807, 6.016], [4.464, 2.995, 7.365], [2.036, 1.14, 3.469], [8.367, 3.763, 9.394], [1.311, 1.103, 7.474], [1.146, 5.935, 7.064], [7.173, 11.499, 0.857], [3.924, 11.28, 3.52], [5.8, 6.713, 8.748], [8.5, 1.376, 1.573], [3.019, 8.215, 5.398], [1.104, 8.973, 13.797], [0.32, 4.529, 12.47], [11.467, 6.126, 9.724], [11.552, 7.149, 0.66], [11.062, 3.257, 7.117], [1.712, 0.346, 12.291], [5.398, 7.74, 12.08], [5.085, 3.009, 3.415], [9.905, 12.356, 12.668], [9.828, 11.955, 6.384], [12.971, 12.28, 9.765], [6.345, 10.395, 6.731], [13.219, 10.964, 1.005], [12.464, 1.462, 1.26], [9.524, 8.538, 13.171], [11.889, 2.253, 4.589], [8.526, 13.8, 9.183], [10.787, 12.47, 3.852], [2.801, 9.455, 9.211], [13.46, 7.817, 10.558], [6.08, 13.186, 4.596], [8.688, 5.367, 3.62]]}}, "run_times": ["a learned potential's quench at 0.5 K/ps in LAMMPS, 4 melts to a run, 4 runs (400 atoms): 5,289 to 6,780 s each on 4 vCPUs (AMD EPYC).", "a learned potential's quench of 6 small cells in LAMMPS (77 atoms): 188 s on 4 vCPUs (AMD EPYC).", "r²SCAN-D3 relaxation, 6 runs (77 to 81 atoms): 113 to 699 s each on 16 vCPUs (AMD EPYC, Intel Xeon).", "r²SCAN-D3 single point, 6 runs (77 to 81 atoms): 9 to 41 s each on 16 vCPUs (AMD EPYC, Intel Xeon).", "HSE06 single point, 6 runs (77 to 81 atoms): 31 to 55 s each on 16 vCPUs (AMD EPYC, Intel Xeon)."]}